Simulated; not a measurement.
{"property": "energy of slip along a plane", "host": "CoSi2", "host_structure": "fluorite-type", "slip": "slip by [1 0 0] on (0 0 1)", "condition": "−2% of biaxial strain", "series": ["The slip by [1 0 0] on (0 0 1) in fluorite-type CoSi2, by biaxial strain"], "definition": "It's the generalised stacking-fault energy: the excess over the perfect crystal, for each unit of area, as the crystal above a plane slips on that below. Its highest value is the unstable fault energy, and isn't a dislocation's Peierls barrier. On the straight path the atoms and the cell relax only along the normal. Its second half mirrors its first. No atom relaxes along the vector, and the plane keeps its smallest cell, so a lower route may exist. Where the plane has unlike gaps between its layers of atoms, the curve is for one of them, which the structure shows. The strain lies in the fault's plane, and the crystal is free along the normal.", "method": "r²SCAN, with plane waves and PAW, in a leaning periodic cell of 24 atoms with no vacuum, and one slip plane in its 22 Å. The learned potential PET-MAD mapped 187 shifts, up to 1.9 Å to either side of the straight path, in the unstrained neutral crystal. It found no route over 4% lower, and r²SCAN's top fell by under 2% when it was shaken and freed sideways. The plane waves faded out smoothly about a cutoff of 510 eV, with Gaussian smearing of 0.2 eV, and energies are taken to zero width. It was relaxed on 9×9×2 k-points, and its energy is on 15×15×2. The DFT code's search for lower electronic states ran on each final structure, and included magnetic ones. PBEsol, RPBE and LDA repeated the highest points as single points on r²SCAN's structures, at 390, 390 and 390 eV. The structures were scaled by 0.999 for PBEsol, 1.014 for RPBE and 0.992 for LDA, which brings the pure host to that functional's own volume. There is no spin–orbit coupling, and no vibration or temperature. Neighbours are listed out to 2.81 Å, or to 1.22 times the nearest one's distance if that is more.", "known_errors": "The energy of slip hasn't been checked against measurements. Cells half as long again moved six curves' tops by 0.3% on average. A search on a wider grid, with about four times the points, found no lower unbroken path for any of 20 curves drawn at random. The effect of strain or of carriers hasn't been checked against measurements.", "geometry_r2SCAN": {"vector_in_the_printed_cells_ang": [3.684, 3.684, 0.0], "its_length_ang": 5.209, "gap_between_the_atomic_planes_ang": 1.363}, "straight_path": {"highest_energy_mJ_per_m2": {"r2SCAN": 2231, "PBEsol": 2133, "RPBE": 1864, "LDA": 2208}, "agreement": "The methods agree on the sign. They span 367, or 17% of their mean size.", "its_share_of_the_vector": 0.28, "steepest_slope_r2SCAN_GPa": 24.9, "curve_r2SCAN": {"share_of_the_vector": [0.062, 0.125, 0.188, 0.25, 0.28, 0.312, 0.375, 0.438, 0.5], "energy_mJ_per_m2": [454, 1239, 1831, 2186, 2231, 2177, 1821, 1150, 735], "restoring_stress_GPa": [23.61, 21.79, 14.73, 5.81, 0.08, -5.6, -16.6, -21.66, 0.0], "expansion_along_the_normal_ang": [0.07, 0.23, 0.37, 0.41, 0.38, 0.3, 0.13, -0.01, -0.05], "shortest_distance_across_the_plane_ang": ["Si–Co 2.19", "Si–Co 2.20", "Si–Co 2.24", "Si–Co 2.27", "Si–Co 2.26", "Si–Co 2.23", "Si–Co 2.16", "Si–Co 2.15", "Si–Co 2.26"]}, "at_the_highest_point_r2SCAN": {"on_the_coarser_mesh_mJ_per_m2": 2213, "nearest_inequivalent_atoms": [{"element": "Si", "height_ang": -3.61, "neighbours_ang": "2 Co at 2.271, 2 Co at 2.317, 4 Si at 2.605, 1 Si at 2.692, 1 Si at 2.711", "bader_charge_e": 0.64}, {"element": "Co", "height_ang": -2.2, "neighbours_ang": "4 Si at 2.247, 4 Si at 2.317", "bader_charge_e": -1.22}, {"element": "Si", "height_ang": -0.92, "neighbours_ang": "2 Co at 2.247, 1 Co at 2.256, 4 Si at 2.605, 1 Si at 2.692", "bader_charge_e": 0.38}, {"element": "Co", "height_ang": 0.92, "neighbours_ang": "2 Si at 2.256, 4 Si at 2.275", "bader_charge_e": -0.87}, {"element": "Si", "height_ang": 2.25, "neighbours_ang": "2 Co at 2.275, 2 Co at 2.283, 4 Si at 2.605, 1 Si at 2.720", "bader_charge_e": 0.67}, {"element": "Co", "height_ang": 3.6, "neighbours_ang": "4 Si at 2.283, 4 Si at 2.296", "bader_charge_e": -1.24}], "cell_ang": [[3.684, 0.0, 0.0], [0.0, 3.684, 0.0], [1.031, 1.031, 22.194]], "atoms_ang": ["Co 1.842 1.842 0.638", "Si 1.842 3.684 2.000", "Si 3.684 1.842 2.000", "Co 3.684 3.684 3.364", "Si 3.684 1.842 4.724", "Si 1.842 3.684 4.724", "Co 1.842 1.842 6.108", "Si 1.842 3.684 7.436", "Si 3.684 1.842 7.436", "Co 3.684 3.684 8.841", "Si 3.684 1.842 10.128", "Si 1.842 3.684 10.128", "Co 2.873 2.873 11.963", "Si 2.873 1.031 13.299", "Si 1.031 2.873 13.299", "Co 1.031 1.031 14.648", "Si 1.031 2.873 16.019", "Si 2.873 1.031 16.019", "Co 2.873 2.873 17.377", "Si 2.873 1.031 18.742", "Si 1.031 2.873 18.742", "Co 1.031 1.031 20.102", "Si 1.031 2.873 21.466", "Si 2.873 1.031 21.466"]}}, "perfect_crystal_r2SCAN": {"space_group": "Fm-3m (225)", "unstrained_cell_to_which_the_indices_refer": {"a_ang": 5.316, "b_ang": 5.316, "c_ang": 5.316, "alpha": 90.0, "beta": 90.0, "gamma": 90.0}, "bulk_modulus_at_fixed_shape_and_sites_GPa": 197, "stress_xx_yy_zz_GPa_tension_positive": [-4.7, -4.7, -0.1], "atoms": [{"element": "Co", "neighbours_ang": "8 Si at 2.292", "bader_charge_e": -1.21}, {"element": "Si", "neighbours_ang": "4 Co at 2.292, 4 Si at 2.605, 2 Si at 2.727", "bader_charge_e": 0.6}]}, "run_times": ["r²SCAN relaxation of the perfect crystal, in the DFT code (3 atoms): 17 s on 8 vCPUs (AMD EPYC).", "a search of paths of slip on the learned potential PET-MAD (15 atoms): 34 s on 16 vCPUs (Intel Xeon).", "r²SCAN single points of the perfect crystal, in the DFT code (24 atoms): 281 s on 8 vCPUs (Intel Xeon).", "r²SCAN relaxations and single points along a slip, in the DFT code, 3 runs (24 atoms): 280 to 2,572 s each on 16 vCPUs (AMD EPYC, Intel Xeon).", "PBEsol search for the perfect crystal's volume, in the DFT code (3 atoms): 5 s on 8 vCPUs (AMD EPYC).", "PBEsol single points on r²SCAN's structures, in the DFT code (24 atoms): 139 s on 16 vCPUs (Intel Xeon).", "RPBE search for the perfect crystal's volume, in the DFT code (3 atoms): 7 s on 8 vCPUs (AMD EPYC).", "RPBE single points on r²SCAN's structures, in the DFT code (24 atoms): 103 s on 16 vCPUs (AMD EPYC).", "LDA search for the perfect crystal's volume, in the DFT code (3 atoms): 8 s on 8 vCPUs (AMD EPYC).", "LDA single points on r²SCAN's structures, in the DFT code (24 atoms): 155 s on 16 vCPUs (AMD EPYC)."]}